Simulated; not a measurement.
{"material": "P4/mmm FePt(100) on P6₃mc InN(10-10)", "family": "metals on semiconductors and insulators", "design": {"substrate": "InN", "film": "FePt", "fit": 1}, "method": "One abrupt interface between two stoichiometric slabs in vacuum, at 0 K, with the film strained to the substrate. Indices are on the axes of each space group's standard setting. Each crystal was relaxed beforehand in r²SCAN+rVV10 in VASP. The learned potential PET-MAD ranked its faces and endings, and with D3 chose the arrangement, and but for magnetic metals and some other magnets set the film's thinning and inner displacements and each slab's far face, which DFT holds as they are. r²SCAN+rVV10 in our DFT code (PAW, 480 eV, dipole correction) relaxed up to 6 Å on each side of the interface, and the same atoms of each slab alone, for up to three pairs of endings. The values are those of the pair with the highest work of separation less the cost of its two cuts, which is the potential's less what the bare slabs gain in DFT. Band edges are those of the unstrained bulk crystals in HSE06, plus any spin–orbit shift from r²SCAN in VASP, lined up by the atoms' potentials in each slab's middle, and followed to the interface along any field there.", "check_against_measurements": {"summary": "The barriers were compared with published measurements on 249 pairs, whatever face was measured and with a pair's two barriers related by its measured gap, and were 0.45 eV off for electrons and 0.53 for holes (root mean square), with the largest misses on wide gaps. Their differences between two substrates under one metal beat predicting none, though for electrons only narrowly without the gaps of over 5 eV, but those between two metals on one substrate didn't: they were 0.44 eV off against 0.38, though 70% of those measured at 0.2 eV or more had the right sign. The works were compared with those of 62 pairs, mostly from liquid drops on ceramics or glass and then raised by 28% (the median by which the solid metals' calculated surface energies exceed their liquids' measured surface tensions), and were 0.76 J/m² too high on average, most of all on nitrides, SiC and diamond, and their differences were worse than predicting none (1.04 against 0.54 J/m²). The dipole is unchecked. Where two metals' barriers were calculated to differ by 0.65 eV or more, the measured difference was typically a third of that, so a ranking of metals is the calculation's, and may not hold in real contacts. The 25 electron barriers that were calculated at 0.6 eV or less, with 1.5 eV or more for holes, were 0.5 eV too low on average. About a fifth of the library was added after this comparison: most of its magnets, ordered alloys and semimetals, every crystal of over 24 atoms, and those with Pr, Nd or a noble gas. Eleven electron barriers with those metals, seven of them Cr's, were then 0.77 eV off, or 0.43 without Cr on BN, which was 2.2 eV too low. Three more were stopped unfinished.", "properties": {"electron barrier": {"bar": "missed, with an error in a change of substrate of 0.63 eV, against a bar of 0.40 and 1.31 for predicting no change", "least_change_taken_as_resolved": "0.65 eV"}, "hole barrier": {"bar": "missed, with an error in a change of substrate of 0.80 eV, against a bar of 0.40 and 1.71 for predicting no change", "least_change_taken_as_resolved": "0.8 eV"}}, "failed": {"a barrier's change between two metals on one substrate": "an error of 0.44 eV, against a bar of 0.40 and 0.38 for predicting no change", "work of separation": "an error in a change of 1.04 J/m², against a bar of 0.45 and 0.54 for predicting no change"}}, "known_limit": "Against measurements of liquid metals on crystals with a gap, this method's works of separation did worse than predicting no change. They are those of ideal, clean faces, and can be many times the measured ones, above all on diamond, SiC and nitrides.", "warnings": ["Nothing tests how far the two crystals would react in time, or whether this interface could be grown. Other faces, endings or oxygen contents can give very different values."], "caution": "Some of these results are doubtful; see the notes after them.", "substrate": {"formula": "InN", "space_group": "P6_3mc", "lattice_lengths_A": [3.54, 3.54, 5.723], "face": "(10-10)", "cells_in_the_ending": 1, "outer_planes_before_relaxing": "InN, InN at 1.0 Å", "on_the_relaxed_bare_face": "each element's outermost atom lies at a depth of 0.0 Å for N and 0.3 Å for In", "hse06_gap_eV": 0.68, "r2scan_rvv10_gap_without_spin_orbit_coupling_eV": 0.04, "spin_orbit_coupling_included": true, "bare_ionisation_energy_eV": 5.89, "bare_electron_affinity_eV": 5.21}, "film": {"formula": "FePt", "space_group": "P4/mmm", "lattice_lengths_A": [2.727, 2.727, 3.709], "face": "(100)", "cells_in_the_ending": 1, "outer_planes_before_relaxing": "Pt, Fe at 1.4 Å, Pt at 2.7 Å", "on_the_relaxed_bare_face": "each element's outermost atom lies at a depth of 0.0 Å for Pt and 1.2 Å for Fe", "note": "The lattice lengths are the unstrained crystal's, and the bare levels the strained film's.", "bare_work_function_eV": 4.83}, "fit": "2 cells of FePt(100) on 1 of InN(10-10), with [001] along [1-210], in 20.3 Å² and 52 atoms; the film is strained by +4.9% and −4.5% in the plane and −0.2% along its normal", "values": {"electron_barrier_eV": -0.46, "hole_barrier_eV": 1.15, "work_of_separation_J_per_m2": 2.75, "shortest_distance_across_A": 2.09, "interface_dipole_eV": 0.09}, "standard_errors": {"electron_barrier_eV": 0.46, "hole_barrier_eV": 0.46, "interface_dipole_eV": 0.46}, "definitions": {"electron_barrier_eV": "The substrate's conduction edge less the Fermi level.", "hole_barrier_eV": "The Fermi level less the substrate's valence edge.", "work_of_separation_J_per_m2": "The energy to part the interface into two relaxed slabs, with the film still strained.", "shortest_distance_across_A": "The shortest distance between an atom of the substrate and one of the film.", "interface_dipole_eV": "How far joining raises the film's levels against the substrate's, from where a common vacuum level puts them.", "standard_errors": "Rough allowances for tied endings, a field in a slab, charge in r²SCAN's bands or a semimetal's gap on the k-mesh. They aren't statistical, and leave out the method's own error."}, "search": ["the learned potential PET-MAD, with D3's dispersion, relaxed 32 placings of 2 pairs of endings, and has a work of separation of 2.66 J/m² for this one", "InN ends, before relaxing and in one cell of its face, in InN, InN at 1.0 Å", "FePt ends, before relaxing and in one cell of its face, in Pt, Fe at 1.4 Å, Pt at 2.7 Å", "FePt's (100) is (110) on the fcc-like axes that are often used for it", "the potential has no spin, and was given Cr in place of Fe", "in the search, ferromagnetic FePt kept its bulk's structure throughout"], "other_endings": ["in the same DFT with FePt ending in Fe, Pt at 1.4 Å, Fe at 2.7 Å, which ranks 0.17 J/m² behind: electron barrier −0.66 eV, hole barrier 1.35 eV, dipole −0.67 eV and work of separation 2.36 J/m², with a bare work function of 3.88 eV for FePt and Fe–N nearest across (its joined cell's furthest atom, of Fe, moved 0.25 Å; less sure, for charge in r²SCAN's own bands and a negative barrier)"], "bonding": "shortest distance across 2.09 Å (Pt–N, the film's atom first); contacts within 1.17 times their covalent radii and 0.7 Å of both atoms' shortest: Pt–N 4.9 per nm² at 2.09 Å, Pt–In 4.9 per nm² at 2.60 Å", "structure": {"cell_A": [[3.54, 0.0, 0.0], [0.0, 5.723, 0.0], [0.0, 0.0, 50.4]], "symbols": "In N In N In N In N In N In N In N In N In N In N In N In N In N In N In N In N Fe Pt Fe Pt Fe Pt Fe Pt Fe Pt Fe Pt Fe Pt Fe Pt Fe Pt Fe Pt", "substrate_atoms": 32, "positions_from_the_learned_potential_A": [[1.77, 5.55, 7.01], [1.77, 3.54, 6.72], [3.54, 2.88, 7.65], [3.54, 0.72, 7.74], [3.54, 5.71, 9.84], [3.54, 3.56, 9.77], [1.77, 2.89, 10.79], [1.77, 0.71, 10.8], [1.77, 0.01, 12.84], [1.77, 3.57, 12.84], [0.0, 2.87, 13.86], [0.0, 0.7, 13.86], [3.54, 0.01, 15.91], [3.54, 3.57, 15.91], [1.77, 2.87, 16.93], [1.77, 0.7, 16.93], [1.77, 0.01, 18.97], [1.77, 3.57, 18.97], [0.0, 2.87, 20.0], [0.0, 0.7, 20.0], [3.54, 0.01, 22.04], [3.54, 3.57, 22.04], [1.77, 2.87, 23.06], [1.77, 0.7, 23.06], [1.77, 0.03, 25.13], [1.77, 3.59, 25.08], [0.0, 2.88, 26.03], [0.0, 0.71, 26.21], [0.0, 0.03, 28.29], [0.01, 3.62, 28.04], [1.78, 2.91, 28.99], [1.77, 0.76, 29.33], [0.0, 5.11, 43.68], [1.77, 0.82, 42.32], [0.0, 5.11, 40.96], [1.77, 0.82, 39.6], [0.0, 5.11, 38.24], [1.77, 0.82, 36.87], [0.0, 5.11, 35.51], [1.77, 0.82, 34.15], [0.0, 5.11, 32.79], [1.77, 0.82, 31.43], [0.0, 2.25, 43.68], [1.77, 3.68, 42.32], [0.0, 2.25, 40.96], [1.77, 3.68, 39.6], [0.0, 2.25, 38.24], [1.77, 3.68, 36.87], [0.0, 2.25, 35.51], [1.77, 3.68, 34.15], [0.0, 2.25, 32.79], [1.77, 3.68, 31.43]], "relaxed_positions_A": [[1.77, 5.55, 7.01], [1.77, 3.54, 6.72], [3.54, 2.88, 7.65], [3.54, 0.72, 7.74], [3.54, 5.71, 9.84], [3.54, 3.56, 9.77], [1.77, 2.89, 10.79], [1.77, 0.71, 10.8], [1.77, 0.01, 12.84], [1.77, 3.57, 12.84], [0.0, 2.87, 13.86], [0.0, 0.7, 13.86], [3.54, 0.01, 15.91], [3.54, 3.57, 15.91], [1.77, 2.87, 16.93], [1.77, 0.7, 16.93], [1.77, 0.01, 18.97], [1.77, 3.57, 18.97], [0.0, 2.87, 20.0], [0.0, 0.7, 20.0], [3.54, 0.01, 22.04], [3.54, 3.57, 22.04], [1.77, 2.87, 23.06], [1.77, 0.7, 23.06], [1.77, 0.02, 25.12], [1.77, 3.58, 25.09], [-0.0, 2.87, 26.07], [0.0, 0.7, 26.17], [0.0, 0.02, 28.25], [-0.0, 3.6, 28.08], [1.77, 2.91, 29.08], [1.77, 0.75, 29.24], [0.0, 5.18, 43.72], [1.77, 0.88, 42.36], [0.0, 5.18, 41.0], [1.77, 0.88, 39.64], [0.0, 5.18, 38.28], [1.77, 0.88, 36.92], [0.0, 5.19, 35.57], [1.77, 0.89, 34.12], [0.0, 5.17, 32.72], [1.77, 0.8, 31.32], [0.0, 2.31, 43.72], [1.77, 3.74, 42.36], [0.0, 2.31, 41.0], [1.77, 3.74, 39.64], [0.0, 2.31, 38.28], [1.77, 3.74, 36.92], [0.0, 2.3, 35.57], [1.77, 3.74, 34.23], [0.0, 2.28, 32.68], [1.77, 3.73, 31.54]], "largest_force_eV_per_A": 0.053}, "notes_on_the_results": {"warnings": ["r²SCAN all but closes InN's gap, so its edges are less sure.", "The Fermi level has reached r²SCAN's own conduction band, whose carriers hold it back, so the barriers are less sure. The edges are read just behind the relaxed atoms.", "A negative barrier's size isn't reliable, since the edges were corrected after the charge had settled, and the k-mesh misses the band's extremum. It means that there is little or no barrier, and that the other is about the gap."]}, "run_times": ["structure search with the learned potential PET-MAD and D3 (52 atoms): 80 s on 16 vCPUs (Intel Xeon).", "r²SCAN+rVV10 potentials and edges of a bulk crystal in our DFT code (4 atoms): 4 s on 16 vCPUs (AMD EPYC).", "HSE06 band edges of a bulk crystal in our DFT code (4 atoms): 6 s on 16 vCPUs (AMD EPYC).", "r²SCAN+rVV10 relaxation of a slab in our DFT code, 6 runs (20 to 52 atoms): 38 to 1,514 s each on 16 vCPUs (AMD EPYC, Intel Xeon).", "r²SCAN+rVV10 single point of a slab in our DFT code, 5 runs (20 to 52 atoms): 35 to 469 s each on 16 vCPUs (AMD EPYC, Intel Xeon)."]}